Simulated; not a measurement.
{"formula": "Fr2AgSbBr6", "space_group": "Fm-3m", "property": "orbital make-up of the electronic states", "method": {"name": "r²SCAN+rVV10, with Löwdin's projections of the states", "program": "our DFT code", "known_error": "In our tests on 61 crystals, our DFT code and VASP agreed within 0.05 eV on a centre and 1 point on a share nine times in ten, but another choice of orbitals often changes a share by 10 to 60% of itself, and typically moves a centre by 0.1 eV, or by 0.3 for an early metal's d and 0.7 for a metal's p."}, "notes": ["Our DFT code projects the states on free atoms' orbitals, made orthogonal by Löwdin's method, and our own script averages over energy, so counts and shares are approximate.", "A shell's centre is the mean energy of the middle 80% of its filled states, over all its element's atoms, and its marks are the means around their 10% and 90% points. Its count includes its share of the bonds, so a formally empty shell has one too.", "Energies are from the valence-band top, and states are counted down to −12 eV, or −17 for Sb 5s, Sb 5p and Br 4p. A shell may have gaps between its marks, so its centre is a mean and needn't be a level. Weight in a distant band can pull a mark far out, and the centre too.", "The shares of the highest filled and the lowest empty state are means over any states that are degenerate with them. Those within 0.3 eV can differ, since a flatter band nearby can outweigh that state.", "The rest of the states lies in shells that aren't named, such as most elements' outer s, or in no orbital, as between the atoms. At the lowest empty state it is so large that the named shells are a poor description. Most metals' empty p shells aren't projected on, so their neighbours' counts and shares take in part of that weight.", "These states are calculated without spin–orbit coupling, which would split Br 4p and Sb 5p.", "The remaining notes are on the crystal's structure and ground state.", "Nearly all the compounds of Fr from which the hull is built are copies of like elements' compounds, so a missing competing phase is likelier than usual.", "r²SCAN+rVV10 puts Cu's and Ag's filled d levels too high, so such a compound's gap is typically 1 to 2 eV too narrow, and can close."], "values": {"filled_shells": {"Ag 4d": {"electrons_per_atom": 9.9, "centre_eV": -3.26, "lower_mark_eV": -4.4, "upper_mark_eV": -1.8}, "Sb 5s": {"electrons_per_atom": 2.0, "centre_eV": -8.4, "lower_mark_eV": -12.3, "upper_mark_eV": -1.2}, "Sb 5p": {"electrons_per_atom": 2.2, "centre_eV": null, "lower_mark_eV": null, "upper_mark_eV": -2.2}, "Br 4p": {"electrons_per_atom": 5.5, "centre_eV": -2.76, "lower_mark_eV": -4.9, "upper_mark_eV": -1.7}}, "shares_within_0.3_eV_of_the_valence_band_top_percent": {"Br 4p": 64, "Ag 4d": 18, "Sb 5s": 15, "Sb 5p": 1, "the rest": 2}, "shares_within_0.3_eV_of_the_conduction_band_bottom_percent": {"Sb 5p": 52, "Br 4p": 10, "the rest": 37}, "shares_of_the_highest_filled_state_percent": {"Br 4p": 64, "Ag 4d": 19, "Sb 5s": 15, "the rest": 2}, "shares_of_the_lowest_empty_state_percent": {"Sb 5p": 53, "Br 4p": 6, "the rest": 40}}, "structure": {"cell": {"a": 11.17}, "sites": [["Fr", "8c", 0.25, 0.25, 0.25], ["Ag", "4a", 0, 0, 0], ["Sb", "4b", 0.5, 0.5, 0.5], ["Br", "24e", 0.2498, 0, 0]], "relaxed_in": "r²SCAN+rVV10", "starting_structure": "a guess, made by putting other elements into another crystal's structure, with its cell estimated from like compounds, by learned potentials and a fit to DFT's volumes"}, "ground_state": {"method": "r²SCAN+rVV10", "program": "our DFT code", "energy_above_hull_meV_per_atom": 0, "magnetic_order": "none"}, "notes_on_the_results": {"notes": ["Part of Sb 5p lies far down, among the s bands, which pull its lower mark down to −13.8 eV, and can pull its centre too, which comes out at −5.38 eV, so neither is given as a value."]}, "run_times": {"this_property": ["Our DFT code, r²SCAN+rVV10 single point with density of states (10 atoms, 4×4×4 k-mesh, 9×9×9 k-mesh for the density of states): 9 s on 16 vCPUs (AMD EPYC)."]}}